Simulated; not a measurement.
{"material": "Im-3m Ta(110) on P4₂/mbc SeO₂(100)", "family": "metals on semiconductors and insulators", "design": {"substrate": "SeO2", "film": "Ta", "fit": 1}, "method": "One abrupt interface between two stoichiometric slabs in vacuum, at 0 K, with the film strained to the substrate. Indices are on the axes of each space group's standard setting. Each crystal was relaxed beforehand in r²SCAN+rVV10 in VASP. The learned potential PET-MAD ranked its faces and endings, and with D3 chose the arrangement, and but for magnetic metals and some other magnets set the film's thinning and inner displacements and each slab's far face, which DFT holds as they are. r²SCAN+rVV10 in our DFT code (PAW, 480 eV, dipole correction) relaxed up to 6 Å on each side of the interface, and the same atoms of each slab alone, for up to three pairs of endings. The values are those of the pair with the highest work of separation less the cost of its two cuts, which is the potential's less what the bare slabs gain in DFT. Band edges are those of the unstrained bulk crystals in HSE06, plus any spin–orbit shift from r²SCAN in VASP, lined up by the atoms' potentials in each slab's middle, and followed to the interface along any field there.", "check_against_measurements": {"summary": "The barriers were compared with published measurements on 249 pairs, whatever face was measured and with a pair's two barriers related by its measured gap, and were 0.45 eV off for electrons and 0.53 for holes (root mean square), with the largest misses on wide gaps. Their differences between two substrates under one metal beat predicting none, though for electrons only narrowly without the gaps of over 5 eV, but those between two metals on one substrate didn't: they were 0.44 eV off against 0.38, though 70% of those measured at 0.2 eV or more had the right sign. The works were compared with those of 62 pairs, mostly from liquid drops on ceramics or glass and then raised by 28% (the median by which the solid metals' calculated surface energies exceed their liquids' measured surface tensions), and were 0.76 J/m² too high on average, most of all on nitrides, SiC and diamond, and their differences were worse than predicting none (1.04 against 0.54 J/m²). The dipole is unchecked. Where two metals' barriers were calculated to differ by 0.65 eV or more, the measured difference was typically a third of that, so a ranking of metals is the calculation's, and may not hold in real contacts. The 25 electron barriers that were calculated at 0.6 eV or less, with 1.5 eV or more for holes, were 0.5 eV too low on average. About a fifth of the library was added after this comparison: most of its magnets, ordered alloys and semimetals, every crystal of over 24 atoms, and those with Pr, Nd or a noble gas. Eleven electron barriers with those metals, seven of them Cr's, were then 0.77 eV off, or 0.43 without Cr on BN, which was 2.2 eV too low. Three more were stopped unfinished.", "properties": {"electron barrier": {"bar": "missed, with an error in a change of substrate of 0.63 eV, against a bar of 0.40 and 1.31 for predicting no change", "least_change_taken_as_resolved": "0.65 eV"}, "hole barrier": {"bar": "missed, with an error in a change of substrate of 0.80 eV, against a bar of 0.40 and 1.71 for predicting no change", "least_change_taken_as_resolved": "0.8 eV"}}, "failed": {"a barrier's change between two metals on one substrate": "an error of 0.44 eV, against a bar of 0.40 and 0.38 for predicting no change", "work of separation": "an error in a change of 1.04 J/m², against a bar of 0.45 and 0.54 for predicting no change"}}, "known_limit": "Against measurements of liquid metals on crystals with a gap, this method's works of separation did worse than predicting no change. They are those of ideal, clean faces, and can be many times the measured ones, above all on diamond, SiC and nitrides.", "warnings": ["Nothing tests how far the two crystals would react in time, or whether this interface could be grown. Other faces, endings or oxygen contents can give very different values."], "caution": "Some of these results are doubtful; see the notes after them.", "substrate": {"formula": "SeO2", "space_group": "P4_2/mbc", "lattice_lengths_A": [8.244, 8.244, 5.059], "face": "(100)", "cells_in_the_ending": 1, "outer_planes_before_relaxing": "O, SeO₂ at 1.6 Å, SeO at 2.1 Å, SeO at 3.1 Å", "on_the_relaxed_bare_face": "each element's outermost atom lies at a depth of 0.0 Å for O and 1.6 Å for Se", "hse06_gap_eV": 5.02, "r2scan_rvv10_gap_without_spin_orbit_coupling_eV": 4.0, "spin_orbit_coupling_included": true, "bare_ionisation_energy_eV": 9.11, "bare_electron_affinity_eV": 4.1}, "film": {"formula": "Ta", "space_group": "Im-3m", "lattice_lengths_A": [3.294, 3.294, 3.294], "face": "(110)", "cells_in_the_ending": 1, "outer_planes_before_relaxing": "Ta, Ta at 2.3 Å", "note": "The lattice lengths are the unstrained crystal's, and the bare levels the strained film's.", "bare_work_function_eV": 5.02}, "fit": "11 cells of Ta(110) on 2 of SeO₂(100), with [1-15] along [010], in 83.4 Å² and 175 atoms; the film is strained by +3.9% and −4.9% in the plane and +1.5% along its normal", "values": {"electron_barrier_eV": 1.8, "hole_barrier_eV": 3.22, "work_of_separation_J_per_m2": 6.58, "shortest_distance_across_A": 1.9, "interface_dipole_eV": -0.88}, "standard_errors": {}, "definitions": {"electron_barrier_eV": "The substrate's conduction edge less the Fermi level.", "hole_barrier_eV": "The Fermi level less the substrate's valence edge.", "work_of_separation_J_per_m2": "The energy to part the interface into two relaxed slabs, with the film still strained.", "shortest_distance_across_A": "The shortest distance between an atom of the substrate and one of the film.", "interface_dipole_eV": "How far joining raises the film's levels against the substrate's, from where a common vacuum level puts them."}, "search": ["the learned potential PET-MAD, with D3's dispersion, relaxed 32 placings, and has a work of separation of 6.28 J/m² for this one", "SeO₂ ends, before relaxing and in one cell of its face, in O, SeO₂ at 1.6 Å, SeO at 2.1 Å, SeO at 3.1 Å"], "other_endings": [], "bonding": "shortest distance across 1.90 Å (Ta–O, the film's atom first); contacts within 1.17 times their covalent radii and 0.7 Å of both atoms' shortest: Ta–O 27.6 per nm² at 1.90–2.17 Å, Ta–Se 7.2 per nm² at 2.49–2.72 Å", "structure": {"cell_A": [[0.0, 8.244, 0.0], [-10.118, 0.0, 0.0], [0.0, 0.0, 46.08]], "symbols": "O Se O O O Se Se O O O Se O O Se O O O Se Se O O O Se O O Se O O O Se Se O O O Se O O Se O O O Se Se O O O Se O O Se O O O Se Se O O O Se O O Se O O O Se Se O O O Se O O Se O O O Se Se O O O Se O O Se O O O Se Se O O O Se O O Se O O O Se Se O O O Se O O Se O O O Se Se O O O Se O Ta Ta Ta Ta Ta Ta Ta Ta Ta Ta Ta Ta Ta Ta Ta Ta Ta Ta Ta Ta Ta Ta Ta Ta Ta Ta Ta Ta Ta Ta Ta Ta Ta Ta Ta Ta Ta Ta Ta Ta Ta Ta Ta Ta Ta Ta Ta Ta Ta Ta Ta Ta Ta Ta Ta", "substrate_atoms": 120, "positions_from_the_learned_potential_A": [[-5.07, 2.52, 6.91], [-5.07, 2.3, 8.49], [-3.81, 0.96, 8.67], [-1.26, 0.95, 8.69], [-2.52, 3.68, 8.85], [-2.53, 5.26, 9.2], [-2.54, 1.07, 9.91], [-2.55, 7.72, 10.37], [-1.25, 5.26, 10.46], [-3.85, 5.24, 10.41], [-5.07, 6.59, 10.59], [-5.06, 1.47, 11.26], [-5.05, 6.76, 12.2], [-5.06, 1.72, 12.86], [-3.79, 3.01, 12.92], [-1.27, 3.02, 12.92], [-2.53, 0.5, 13.21], [-2.53, 7.13, 13.49], [-2.53, 3.01, 14.21], [-2.53, 4.62, 14.5], [-1.26, 7.11, 14.78], [-3.79, 7.11, 14.78], [-5.06, 5.82, 14.8], [-5.06, 2.7, 15.41], [-5.06, 5.54, 16.42], [-5.06, 2.42, 17.03], [-3.79, 1.13, 17.04], [-1.26, 1.13, 17.04], [-2.53, 3.62, 17.33], [-2.53, 5.24, 17.62], [-2.53, 1.11, 18.33], [-2.53, 7.74, 18.62], [-1.26, 5.25, 18.91], [-3.79, 5.25, 18.91], [-5.06, 6.54, 18.92], [-5.06, 1.42, 19.53], [-5.06, 6.83, 20.54], [-5.06, 1.7, 21.15], [-3.79, 2.99, 21.17], [-1.26, 2.99, 21.17], [-2.53, 0.5, 21.45], [-2.53, 7.13, 21.74], [-2.53, 3.01, 22.46], [-2.55, 4.6, 22.76], [-1.22, 7.0, 23.06], [-3.77, 7.18, 23.08], [-5.07, 5.91, 23.21], [-5.25, 3.02, 23.93], [-5.1, 5.88, 24.85], [-5.57, 3.26, 25.54], [-4.04, 1.24, 25.96], [-0.46, 6.8, 26.04], [-2.52, 5.08, 25.82], [-2.38, 6.64, 26.21], [-2.04, 3.14, 27.9], [-3.56, 0.88, 28.75], [-2.38, 6.7, 27.96], [-4.27, 5.54, 28.74], [-5.45, 0.41, 26.21], [-6.16, 1.67, 28.78], [-0.02, 2.52, 6.91], [-0.01, 2.3, 8.49], [-8.87, 0.96, 8.67], [-6.32, 0.95, 8.69], [-7.58, 3.68, 8.85], [-7.59, 5.26, 9.2], [-7.6, 1.07, 9.91], [-7.61, 7.72, 10.37], [-6.31, 5.26, 10.46], [-8.91, 5.24, 10.41], [-0.01, 6.59, 10.59], [-0.0, 1.47, 11.26], [-10.11, 6.76, 12.2], [-0.0, 1.72, 12.86], [-8.85, 3.01, 12.92], [-6.33, 3.02, 12.92], [-7.59, 0.5, 13.21], [-7.59, 7.13, 13.49], [-7.59, 3.01, 14.21], [-7.59, 4.62, 14.5], [-6.32, 7.11, 14.78], [-8.85, 7.11, 14.78], [0.0, 5.82, 14.8], [0.0, 2.7, 15.41], [0.0, 5.54, 16.42], [0.0, 2.42, 17.03], [-8.85, 1.13, 17.04], [-6.32, 1.13, 17.04], [-7.59, 3.62, 17.33], [-7.59, 5.24, 17.62], [-7.59, 1.11, 18.33], [-7.59, 7.74, 18.62], [-6.32, 5.25, 18.91], [-8.85, 5.25, 18.91], [0.0, 6.54, 18.92], [0.0, 1.42, 19.53], [0.0, 6.83, 20.54], [0.0, 1.7, 21.15], [-8.85, 2.99, 21.17], [-6.32, 2.99, 21.17], [-7.59, 0.5, 21.45], [-7.59, 7.13, 21.74], [-7.59, 3.01, 22.46], [-7.63, 4.63, 22.7], [-6.35, 7.19, 23.04], [-8.91, 7.02, 23.03], [-10.11, 5.75, 22.74], [-9.94, 2.11, 24.01], [-10.12, 4.85, 24.23], [-9.91, 1.07, 25.28], [-8.51, 0.23, 25.25], [-6.56, 1.83, 26.05], [-7.21, 4.11, 25.58], [-7.5, 5.94, 25.71], [-9.05, 2.37, 27.87], [-8.04, 7.56, 28.69], [-7.25, 4.71, 28.75], [-10.01, 5.43, 28.63], [-9.75, 5.26, 26.0], [-0.72, 0.12, 28.71], [-9.44, 0.62, 39.17], [-8.98, 7.37, 36.92], [-9.44, 0.62, 34.54], [-8.99, 7.38, 32.19], [-9.25, 0.62, 29.79], [-1.16, 6.61, 39.17], [-0.7, 5.12, 36.92], [-1.17, 6.62, 34.54], [-0.69, 5.12, 32.15], [-1.14, 6.64, 29.72], [-6.68, 8.11, 39.17], [-6.22, 6.62, 36.92], [-6.69, 8.12, 34.54], [-6.24, 6.61, 32.13], [-6.5, 8.22, 29.77], [-8.52, 5.87, 39.17], [-8.06, 4.37, 36.92], [-8.53, 5.87, 34.54], [-8.06, 4.37, 32.19], [-8.47, 5.93, 29.87], [-0.24, 3.62, 39.17], [-9.9, 2.12, 36.92], [-0.25, 3.62, 34.54], [-9.88, 2.12, 32.11], [-0.18, 3.69, 29.74], [-3.92, 7.36, 39.17], [-3.46, 5.87, 36.92], [-3.93, 7.37, 34.54], [-3.43, 5.9, 32.17], [-3.85, 7.36, 29.57], [-5.76, 5.12, 39.17], [-5.3, 3.62, 36.92], [-5.77, 5.12, 34.54], [-5.28, 3.64, 32.19], [-5.76, 5.1, 29.86], [-7.6, 2.87, 39.17], [-7.14, 1.37, 36.92], [-7.61, 2.87, 34.54], [-7.12, 1.36, 32.18], [-7.47, 2.87, 29.83], [-3.0, 4.37, 39.17], [-2.54, 2.87, 36.92], [-3.01, 4.37, 34.54], [-2.52, 2.87, 32.15], [-2.96, 4.39, 29.79], [-4.84, 2.12, 39.17], [-4.38, 0.62, 36.92], [-4.85, 2.12, 34.54], [-4.35, 0.6, 32.15], [-4.59, 2.18, 29.91], [-2.08, 1.37, 39.17], [-1.62, 8.11, 36.92], [-2.09, 1.37, 34.54], [-1.6, 8.12, 32.18], [-1.87, 1.35, 29.82]], "relaxed_positions_A": [[-5.07, 2.52, 6.91], [-5.07, 2.3, 8.49], [-3.81, 0.96, 8.67], [-1.26, 0.95, 8.69], [-2.52, 3.68, 8.85], [-2.53, 5.26, 9.2], [-2.54, 1.07, 9.91], [-2.55, 7.72, 10.37], [-1.25, 5.26, 10.46], [-3.85, 5.24, 10.41], [-5.07, 6.59, 10.59], [-5.06, 1.47, 11.26], [-5.05, 6.76, 12.2], [-5.06, 1.72, 12.86], [-3.79, 3.01, 12.92], [-1.27, 3.02, 12.92], [-2.53, 0.5, 13.21], [-2.53, 7.13, 13.49], [-2.53, 3.01, 14.21], [-2.53, 4.62, 14.5], [-1.26, 7.11, 14.78], [-3.79, 7.11, 14.78], [-5.06, 5.82, 14.8], [-5.06, 2.7, 15.41], [-5.06, 5.54, 16.42], [-5.06, 2.42, 17.03], [-3.79, 1.13, 17.04], [-1.26, 1.13, 17.04], [-2.53, 3.62, 17.33], [-2.53, 5.24, 17.62], [-2.53, 1.11, 18.33], [-2.53, 7.74, 18.62], [-1.26, 5.25, 18.91], [-3.79, 5.25, 18.91], [-5.06, 6.54, 18.92], [-5.06, 1.42, 19.53], [-5.06, 6.83, 20.54], [-5.06, 1.7, 21.15], [-3.79, 2.99, 21.17], [-1.26, 2.99, 21.17], [-2.53, 0.5, 21.45], [-2.53, 7.13, 21.74], [-2.53, 3.01, 22.46], [-2.54, 4.6, 22.76], [-1.24, 7.07, 22.99], [-3.8, 7.18, 23.0], [-5.04, 5.9, 23.12], [-5.02, 2.87, 24.0], [-5.04, 5.79, 24.75], [-5.19, 3.36, 25.55], [-3.51, 0.23, 25.95], [0.4, 7.03, 26.48], [-2.35, 6.01, 25.77], [-2.15, 7.43, 26.49], [-2.15, 3.19, 27.96], [-3.69, 0.89, 28.91], [-2.53, 6.81, 28.22], [-4.4, 5.6, 28.9], [-5.32, 0.2, 25.79], [-6.27, 1.66, 28.96], [-0.02, 2.52, 6.91], [-0.01, 2.3, 8.49], [-8.87, 0.96, 8.67], [-6.32, 0.95, 8.69], [-7.58, 3.68, 8.85], [-7.59, 5.26, 9.2], [-7.6, 1.07, 9.91], [-7.61, 7.72, 10.37], [-6.31, 5.26, 10.46], [-8.91, 5.24, 10.41], [-0.01, 6.59, 10.59], [-0.0, 1.47, 11.26], [-10.11, 6.76, 12.2], [-0.0, 1.72, 12.86], [-8.85, 3.01, 12.92], [-6.33, 3.02, 12.92], [-7.59, 0.5, 13.21], [-7.59, 7.13, 13.49], [-7.59, 3.01, 14.21], [-7.59, 4.62, 14.5], [-6.32, 7.11, 14.78], [-8.85, 7.11, 14.78], [0.0, 5.82, 14.8], [0.0, 2.7, 15.41], [0.0, 5.54, 16.42], [0.0, 2.42, 17.03], [-8.85, 1.13, 17.04], [-6.32, 1.13, 17.04], [-7.59, 3.62, 17.33], [-7.59, 5.24, 17.62], [-7.59, 1.11, 18.33], [-7.59, 7.74, 18.62], [-6.32, 5.25, 18.91], [-8.85, 5.25, 18.91], [0.0, 6.54, 18.92], [0.0, 1.42, 19.53], [0.0, 6.83, 20.54], [0.0, 1.7, 21.15], [-8.85, 2.99, 21.17], [-6.32, 2.99, 21.17], [-7.59, 0.5, 21.45], [-7.59, 7.13, 21.74], [-7.59, 3.01, 22.46], [-7.59, 4.61, 22.72], [-6.32, 7.16, 23.0], [-8.88, 7.05, 23.0], [-10.13, 5.73, 22.84], [-9.85, 2.2, 23.87], [-10.15, 5.08, 24.32], [-9.42, 1.17, 25.1], [-7.83, 0.88, 24.97], [-5.48, 1.85, 26.49], [-6.95, 3.8, 25.58], [-7.38, 5.55, 25.93], [-9.07, 2.4, 27.97], [-8.1, 7.59, 28.86], [-7.33, 4.72, 28.88], [-10.02, 5.47, 28.69], [-9.65, 5.38, 26.52], [-0.82, 0.18, 28.83], [-9.59, 0.62, 39.33], [-9.14, 7.37, 37.08], [-9.6, 0.62, 34.7], [-9.13, 7.41, 32.36], [-9.36, 0.65, 29.94], [-1.31, 6.62, 39.33], [-0.86, 5.12, 37.08], [-1.32, 6.62, 34.7], [-0.81, 5.14, 32.31], [-1.23, 6.68, 29.84], [-6.83, 8.12, 39.33], [-6.38, 6.62, 37.08], [-6.84, 8.12, 34.7], [-6.36, 6.64, 32.36], [-6.64, 8.26, 29.99], [-8.67, 5.87, 39.33], [-8.22, 4.37, 37.08], [-8.68, 5.87, 34.7], [-8.17, 4.39, 32.38], [-8.57, 5.96, 30.03], [-0.39, 3.62, 39.33], [-10.06, 2.12, 37.08], [-0.4, 3.62, 34.7], [-10.04, 2.15, 32.27], [-0.28, 3.71, 29.87], [-4.07, 7.37, 39.33], [-3.62, 5.87, 37.08], [-4.08, 7.37, 34.7], [-3.57, 5.89, 32.34], [-3.93, 7.39, 29.76], [-5.91, 5.12, 39.33], [-5.46, 3.62, 37.08], [-5.92, 5.12, 34.7], [-5.41, 3.65, 32.39], [-5.86, 5.16, 30.03], [-7.75, 2.87, 39.33], [-7.3, 1.37, 37.08], [-7.76, 2.87, 34.7], [-7.27, 1.4, 32.37], [-7.59, 2.95, 29.97], [-3.15, 4.37, 39.33], [-2.7, 2.87, 37.08], [-3.16, 4.37, 34.7], [-2.66, 2.9, 32.3], [-3.05, 4.44, 29.92], [-4.99, 2.12, 39.33], [-4.54, 0.62, 37.08], [-5.0, 2.12, 34.7], [-4.5, 0.62, 32.35], [-4.72, 2.22, 30.07], [-2.23, 1.37, 39.33], [-1.78, 8.12, 37.08], [-2.24, 1.37, 34.7], [-1.75, 8.12, 32.31], [-1.98, 1.41, 29.94]], "largest_force_eV_per_A": 0.072}, "notes_on_the_results": {"warnings": ["The joined cell has rearranged, moving an atom of O in SeO₂ by 3.3 Å, and another search could end elsewhere.", "The crystals have begun to react or mix, and the values include that. These atoms have lost at least half of their shortest bonds to their own crystal, and are bonded to the other: 2 Se of SeO₂ (from O to Ta) and 8 O of SeO₂ (from Se to Ta)."]}, "run_times": ["structure search with the learned potential PET-MAD and D3 (175 atoms): 446 s on 16 vCPUs (Intel Xeon).", "r²SCAN+rVV10 potentials and edges of a bulk crystal in our DFT code (24 atoms): 6 s on 16 vCPUs (AMD EPYC).", "HSE06 band edges of a bulk crystal in our DFT code (24 atoms): 14 s on 16 vCPUs (AMD EPYC).", "r²SCAN+rVV10 relaxation of a slab in our DFT code, 4 runs (55 to 175 atoms): 99 to 2,071 s each on 16 vCPUs (Intel Xeon).", "r²SCAN+rVV10 single point of a slab in our DFT code (175 atoms): 188 s on 60 vCPUs (AMD EPYC).", "r²SCAN+rVV10 single point of a slab in our DFT code, 2 runs (55 to 120 atoms): 79 to 288 s each on 16 vCPUs (Intel Xeon)."]}